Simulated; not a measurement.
{"formula": "BaSi2P2", "space_group": "P4_2mc", "property": "band gap", "method": {"name": "HSE06, without phonons or spin–orbit coupling, but for the values that name the coupling", "program": "dft", "known_error": "In our tests on 150 semiconductors to which it gave 1 to 4 eV, HSE06 missed the measured gap by 0.3 eV on average, and was up to about 1 eV too narrow in ionic ones."}, "values": {"band_gap_eV": 1.34, "gap_type": "indirect, but nearly direct", "valence_top_at": "Γ", "conduction_bottom_at": "R", "least_direct_gap_eV": 1.36, "least_direct_gap_at": "Γ", "band_gap_with_spin_orbit_eV": 1.34}, "structure": {"cell": {"a": 7.509, "c": 8.347}, "sites": [["Ba", "2a", 0, 0, 0], ["Ba", "2c", 0, 0.5, 0.0302], ["Si", "4e", 0.1671, 0.5, 0.6136], ["Si", "4e", 0.3347, 0.5, 0.3704], ["P", "8f", 0.2382, 0.257, 0.7578]], "relaxed_in": "r²SCAN", "starting_structure": "a guess, made by putting other elements into another crystal's structure, and relaxing or resizing it with learned potentials"}, "ground_state": {"method": "r²SCAN", "program": "dft", "energy_above_hull_meV_per_atom": 0, "band_gap_eV": 0.96, "magnetic_order": "none"}, "notes_on_the_results": {"notes": ["Spin–orbit coupling doesn't change the gap in r²SCAN on this structure, and so is taken not to change HSE06's."]}, "run_times": {"this_property": ["HSE06 single point with band energies (20 atoms, 32 k-points, bands at 2 k-points): 37 s on 16 vCPUs (AMD EPYC).", "r²SCAN+SOC single point with band energies (20 atoms, 36 k-points, with a search for the band edges over many further k-points): 1.9 min on 16 vCPUs (AMD EPYC).", "Together these used 41 vCPU-minutes.", "Of these, the runs added for a study of the band edges with spin–orbit coupling (methods run: r²SCAN+SOC) used 31 vCPU-minutes.", "A calculation may also rest on runs that weren't added for it."]}}